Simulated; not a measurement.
{"property": "nucleation of a metal on a surface: a small cluster, flat against heaped", "metal": "Ti", "atoms": 5, "substrate": "monolayer MoS₂", "series": ["Ti clusters on monolayer MoS₂, by the number of atoms", "Clusters of 5 atoms on monolayer MoS₂, by the metal", "Clusters of 5 Ti atoms, by the substrate"], "slab": "It's one free-standing layer. Its cell has 48 atoms.", "method": "Plane-wave PAW DFT, with a dipole correction, a 2×2 k-mesh and 0.03 eV of Gaussian smearing, from which the energies are extrapolated to none. r²SCAN+rVV10 (cutoff 450 eV) chose the structures. PBEsol (420 eV) and rev-vdW-DF2 (420 eV) relaxed those again wherever they give a value, with no wider search. Each of these has its own lattice constant. In the DFT code each final energy had a search for lower electronic states with collinear spins, which doesn't try every magnetic order. There is no spin–orbit, zero-point or thermal term, and no vibrations were calculated. The free atom is in each method's lowest state, which needn't be the real atom's.", "search": "The learned potentials PET-MAD-S v1.6.0 and PET-OMat-S v1.0.0 (with D3) and a third one relaxed 470 random, grown and altered starts, and any that split or came within 4.3 Å of its periodic image was dropped. r²SCAN+rVV10 at 450 eV on a 1×1 k-mesh shifted off Γ began to relax 24 of their low structures, and went on with 7, of which 4 had the full settings. A potential also chose some of the relaxations' steps, but every structure here ends on DFT's own forces (at most 0.06 eV/Å, or 0.08 in the other relaxed methods). In PBEsol and rev-vdW-DF2 the lone adatom is a lower one, at another site or spin than the one that is printed, from a separate search for its diffusion in the same cell. The clusters had no such search, so that is left out of the agreement on the binding's sign.", "definitions": "A cluster is heaped if an atom sits on top of others, or stands over 1.2 Å above one and clearly further from the slab, so an upright one counts. Any other is called flat, and can be tilted, puckered or even three-dimensional. Either may be a saddle. One under which a bond of the slab has parted counts apart, as reacted. Reactions, alloying and defects weren't searched for. But for their difference, the energies are of the lower of flat and heaped, and a positive binding is a gain.", "known_errors": "This method missed our own marks against measurements. In r²SCAN+rVV10, dimers' binding on metals had a median error of 47% (0.09 eV; always guessing the measured median gives 34%), too strong in 6 of 14, with the right sign in 10 of 11 changes over 0.1 eV. Lone atoms' binding, nearly all on metals, had a median error of 26% (0.53 eV; always guessing the measured median gives 15%), too strong in 21 of 26, with the right sign in 48 of 62 changes over 0.1 eV. Whether the flat cluster of six is the lower gave the observed wetting in 50 of 59 pairs, and wrongly said 'wets' in 9 and 'does not wet' in 0, while guessing that metals alone are wetted gets 50. No nitride, silica or passivated face was among these. A search of twice the effort from another seed, on 25 random pairs of this sort, ended over 0.1 eV lower for 8 of 129 structures and as much higher for 1 (by at most 1.2 eV, or 11% of that one's binding against free atoms). It found 6 forms that the first hadn't, and missed 3. With a denser mesh (and a metal one layer thicker) or a wider sheet, the binding per atom of 12 clusters of four against free atoms moved by at most 0.09 eV (2%). Heaped less flat moved by at most 0.11 eV (10% of its mean size), but for one case whose new search missed the lowest heap, by 2.0 eV.", "doubts": ["Some of these results are doubtful; see the notes after them."], "energies_eV": {"heaped less flat, for the whole cluster (positive if flat is lower)": {"r²SCAN+rVV10": 0.34, "PBEsol": 0.76, "rev-vdW-DF2": 0.5}, "binding per atom, against lone adatoms": {"r²SCAN+rVV10": 1.11, "PBEsol": 1.36, "rev-vdW-DF2": 1.23}, "binding of the last atom, against a lone adatom": {"r²SCAN+rVV10": 1.41, "PBEsol": 1.85, "rev-vdW-DF2": 1.66}, "energy per atom over the bulk metal": {"r²SCAN+rVV10": 1.34, "PBEsol": 1.31, "rev-vdW-DF2": 1.32}, "binding per atom, against free atoms": {"r²SCAN+rVV10": 3.53, "PBEsol": 4.52, "rev-vdW-DF2": 4.06}, "binding against two clusters, of 3 and 2 atoms": {"r²SCAN+rVV10": 1.32, "PBEsol": 1.43, "rev-vdW-DF2": 1.29}}, "agreement_on_the_sign": {"heaped less flat, for the whole cluster (positive if flat is lower)": "all 3 methods agree"}, "reacted_over_the_lowest_intact_in_r²SCAN+rVV10_eV": -4.21, "structures_in_r²SCAN+rVV10": {"surface_cell_ang": [[12.69, 0.0], [6.34, 10.99]], "flat": {"shape": "planar", "raised_atoms": 0, "distances_between_neighbours_ang": [2.76, 2.76, 2.85, 2.85, 2.95, 2.95, 3.19], "each_atom's_nearest_in_the_slab_ang": ["S 2.28, S 2.29, S 2.52", "S 2.25, S 2.39, S 2.39", "S 2.27, S 2.29, S 2.52", "S 2.28, S 2.30, S 2.53", "S 2.28, S 2.30, S 2.53"], "heights_over_the_clean_slab's_highest_atom_but_H_ang": [1.53, 1.5, 1.53, 1.52, 1.52], "largest_move_of_a_slab_atom_but_H_ang": 0.25, "bader_charge_e": 4.58, "atoms'_Hirshfeld_moments_muB": [-0.8, 0.0, 0.8, 1.2, -1.2], "moment_of_the_cell_muB": 0.0, "highest_filled_and_lowest_empty_level_on_the_mesh_from_the_vacuum_eV": [-3.56, -3.24], "binding_within_the_cluster_lifted_off_and_frozen_eV": 7.06, "binding_of_that_frozen_cluster_to_the_slab_eV": 10.6, "distance_to_its_periodic_image_ang": 6.8, "atoms_from_its_middle_ang": ["Ti 1.60 -1.44 0.01", "Ti 0.00 0.93 -0.02", "Ti -1.60 -1.43 0.01", "Ti 2.95 0.97 0.00", "Ti -2.95 0.97 0.00"], "nearest_slab_atoms_ang": ["S 0.00 -0.78 -1.49", "S -3.32 -0.83 -1.35", "S 3.32 -0.83 -1.35", "S 1.54 2.10 -1.42", "S -1.53 2.10 -1.42", "S 1.60 -3.45 -1.50", "S -1.60 -3.45 -1.50", "S -4.73 2.00 -1.47", "S 4.73 2.00 -1.47", "Mo 3.16 1.09 -3.08", "Mo -3.15 1.09 -3.08", "Mo 0.00 1.05 -3.15", "Mo -1.60 -1.63 -3.13", "Mo 1.61 -1.63 -3.13"]}, "heaped": {"shape": "three-dimensional", "raised_atoms": 1, "distances_between_neighbours_ang": [2.51, 2.52, 2.79, 2.79, 2.93, 2.97, 2.98, 3.0, 3.27], "each_atom's_nearest_in_the_slab_ang": ["S 3.56", "S 2.31, S 2.49, S 2.49", "S 2.27, S 2.32, S 2.45", "S 2.27, S 2.32, S 2.45", "S 2.29, S 2.29"], "heights_over_the_clean_slab's_highest_atom_but_H_ang": [3.52, 1.62, 1.49, 1.49, 1.59], "largest_move_of_a_slab_atom_but_H_ang": 0.25, "bader_charge_e": 3.51, "atoms'_Hirshfeld_moments_muB": [1.9, -1.4, 0.6, 0.6, -0.8], "moment_of_the_cell_muB": 0.0, "highest_filled_and_lowest_empty_level_on_the_mesh_from_the_vacuum_eV": [-3.45, -3.15], "binding_within_the_cluster_lifted_off_and_frozen_eV": 8.88, "binding_of_that_frozen_cluster_to_the_slab_eV": 8.44, "distance_to_its_periodic_image_ang": 8.7, "atoms_from_its_middle_ang": ["Ti 0.00 0.17 1.58", "Ti 0.00 2.49 -0.32", "Ti 1.47 -0.10 -0.45", "Ti -1.46 -0.09 -0.45", "Ti 0.00 -2.47 -0.35"], "nearest_slab_atoms_ang": ["S 0.00 0.83 -1.92", "S 1.74 -1.99 -1.75", "S -1.74 -1.99 -1.76", "S -3.18 0.82 -1.94", "S 3.18 0.82 -1.94", "S -1.60 3.58 -1.90", "S 1.60 3.57 -1.90", "S 0.00 -4.62 -1.88", "Mo -1.58 -0.12 -3.55", "Mo 1.59 -0.12 -3.55", "Mo 0.00 -2.78 -3.47", "Mo 0.00 2.70 -3.53"]}, "reacted": {"shape": "three-dimensional", "distances_between_neighbours_ang": [2.54, 2.61, 2.62, 2.8, 2.85, 2.91, 3.06, 3.07, 3.13], "each_atom's_nearest_in_the_slab_ang": ["S 2.28, S 2.38", "S 2.40, S 2.41, Mo 2.62, S 2.73", "S 2.35, S 2.40, S 2.45, S 2.56", "S 2.53, S 2.70, Mo 2.77, S 2.80, Mo 2.85", "S 2.33, S 2.43"], "heights_over_the_clean_slab's_highest_atom_but_H_ang": [2.95, 0.49, 1.34, 0.58, 1.42], "slab_bonds_parted": {"Mo–S": 6}, "largest_move_of_a_slab_atom_but_H_ang": 3.3, "bader_charge_e": 5.02, "atoms'_Hirshfeld_moments_muB": [1.2, 0.3, 0.8, 0.1, 1.0], "moment_of_the_cell_muB": 4.0, "highest_filled_and_lowest_empty_level_on_the_mesh_from_the_vacuum_eV": [-4.18, -3.76], "distance_to_its_periodic_image_ang": 8.3, "atoms_from_its_middle_ang": ["Ti -0.03 0.13 1.59", "Ti -1.38 0.64 -0.87", "Ti -1.35 -1.75 -0.01", "Ti 1.43 -0.74 -0.78", "Ti 1.34 1.73 0.06"], "nearest_slab_atoms_ang": ["S 0.71 -2.01 1.29", "S -0.18 2.62 -1.47", "S -0.09 -2.96 -1.57", "S -2.38 0.03 1.24", "S 3.06 2.56 -1.44", "S -3.21 -2.83 -1.40", "Mo -1.71 1.74 -3.22", "S 3.00 -2.82 -1.46", "S -3.24 2.52 -1.53", "Mo -0.17 -1.06 -3.01", "Mo 3.06 -1.06 -3.08", "Mo 1.43 1.60 -2.95", "Mo -3.24 -1.00 -2.96", "S 4.57 -0.15 -1.44"]}}, "lone_adatom": {"binding_against_the_free_atom_eV": {"r²SCAN+rVV10": 2.42, "PBEsol": 3.16, "rev-vdW-DF2": 2.83}, "in_r²SCAN+rVV10": {"each_atom's_nearest_in_the_slab_ang": ["S 2.33, S 2.33, S 2.34"], "heights_over_the_clean_slab's_highest_atom_but_H_ang": [1.42], "largest_move_of_a_slab_atom_but_H_ang": 0.12, "bader_charge_e": 1.23, "atoms'_Hirshfeld_moments_muB": [2.0], "moment_of_the_cell_muB": 4.0, "highest_filled_and_lowest_empty_level_on_the_mesh_from_the_vacuum_eV": [-3.83, -3.54]}}, "free_atom's_unpaired_electrons": {"r²SCAN+rVV10": 4.0, "PBEsol": 4.0, "rev-vdW-DF2": 3.5, "HSE06+D3(BJ)": 2.0}, "bulk_metal_cohesive_energy_eV": {"r²SCAN+rVV10": 4.87, "PBEsol": 5.82, "rev-vdW-DF2": 5.38}, "clean_slab_in_r²SCAN+rVV10": {"band_edges_from_the_vacuum_on_a_3x3_mesh_through_Gamma_eV": [-6.16, -4.39]}, "other_runs": "Those of the lone adatom, the clean slab and the other references are in this pair's record of two atoms, and each smaller cluster's in its own.", "notes_on_the_results": {"doubts": ["The lone adatom is only metastable. A separate search found one that stretches or opens a bond of the surface, and is more strongly bound by 0.70 eV in PBEsol (18% of its binding), 0.73 eV in rev-vdW-DF2 (20% of its binding) and 0.65 eV in r²SCAN+rVV10 (21% of its binding).", "With 2, 3, 4 and 5 Ti a reacted structure lies lower in r²SCAN+rVV10, so the intact ones that the energies use are only metastable."]}, "run_times": ["relaxations with a learned potential, and not DFT, 5 runs (53 atoms): 1 to 23 s each on one shared H100.", "search for a cluster's structures on the learned potential PET-MAD-S v1.6.0 (53 atoms): 190 s on 8 vCPUs (AMD EPYC).", "search for a cluster's structures on the learned potential PET-OMat-S v1.0.0 (53 atoms): 153 s on 8 vCPUs (AMD EPYC).", "r²SCAN+rVV10 points of a first look at a cluster, in the DFT code, 10 runs (53 atoms): 62 to 211 s each on 8 vCPUs (AMD EPYC, Intel Xeon).", "r²SCAN+rVV10 points of a first look at a cluster (first steps chosen on PET-MAD-S v1.6.0, corrected to them), in the DFT code, 8 runs (53 atoms): 92 to 392 s each on 8 vCPUs (AMD EPYC, Intel Xeon).", "r²SCAN+rVV10 points of a first look at a cluster (first steps chosen on PET-OMat-S v1.0.0, corrected to them), in the DFT code, 6 runs (53 atoms): 90 to 619 s each on 8 vCPUs (AMD EPYC, Intel Xeon).", "r²SCAN+rVV10 points that relax a cluster, in the DFT code, 3 runs (53 atoms): 160 to 539 s each on 8 vCPUs (AMD EPYC, Intel Xeon).", "r²SCAN+rVV10 points that relax a cluster (first steps chosen on PET-MAD-S v1.6.0, corrected to them), in the DFT code, 3 runs (53 atoms): 163 to 230 s each on 8 vCPUs (AMD EPYC).", "r²SCAN+rVV10 points that relax a cluster (first steps chosen on PET-OMat-S v1.0.0, corrected to them), in the DFT code (53 atoms): 90 s on 8 vCPUs (AMD EPYC).", "r²SCAN+rVV10 points that relax a cluster, with the search for lower states, in the DFT code, 3 runs (53 atoms): 377 to 1,795 s each on 16 vCPUs (AMD EPYC, AMD EPYC 9R45).", "r²SCAN+rVV10 points that relax a cluster, with the search for lower states (first steps chosen on PET-MAD-S v1.6.0, corrected to them), in the DFT code (53 atoms): 3,280 s on 16 vCPUs (AMD EPYC 9755).", "PBEsol points that relax a cluster, with the search for lower states, in the DFT code (53 atoms): 172 s on 16 vCPUs (AMD EPYC).", "rev-vdW-DF2 points that relax a cluster, with the search for lower states, in the DFT code (53 atoms): 210 s on 16 vCPUs (AMD EPYC).", "r²SCAN+rVV10 single points of a cluster lifted off its slab, with the search for lower states, in the DFT code, 2 runs (5 atoms): 904 to 4,044 s each on 8 vCPUs (Intel Xeon).", "PBEsol points that relax a cluster, with the search for lower states (first steps chosen on PET-MAD-S v1.6.0, corrected to them), in the DFT code (53 atoms): 142 s on 16 vCPUs (AMD EPYC).", "rev-vdW-DF2 points that relax a cluster, with the search for lower states (first steps chosen on PET-MAD-S v1.6.0, corrected to them), in the DFT code (53 atoms): 294 s on 16 vCPUs (AMD EPYC 9755)."]}